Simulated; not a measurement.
{"series": "Pairs of Ge on a site of Y with a defect on a site of O in bixbyite Y2O3, at the charge 0", "what_changes": "the partner", "about": "These values are gathered from the members' own records, and the series may have further members that aren't given here. A pair of members is compared in the methods that have both. The methods disagree on it if two put it in opposite orders, each by more than any stated margin, and it's otherwise too close to tell if one is within that margin. Signs are counted likewise. A percentage is null where the mean size is within the margin. Agreement between methods doesn't show that they're right.", "quantities": [{"quantity": "the relaxation volume, in Å³", "methods_and_checks": ["Plane-wave PAW DFT, from supercells' stresses, with each method on its own lattice. Against measurements, and as a share of their mean size, HSE06 missed the volumes of 12 dopants in Si, Ge, GaAs and diamond by 20% on average, the pressure shifts of 16 levels in Si, Ge, GaAs and InP by 19%, and the traceless dipoles of 6 defects in Si and diamond by 26%, with every clear sign right. Most of those levels' shifts are largely the band's own. No other host was checked, and so no oxide or nitride."], "members": [{"member": "F on a site of O", "HSE06": 5.3, "DD-r²SCAN": 4.9, "r²SCAN": 4.8}, {"member": "N on a site of O", "HSE06": -9.1, "DD-r²SCAN": -9.6, "r²SCAN": -9.3}], "agreement": {"margin": 0.7, "all methods": {"on_each_member's_sign": {"agree": 2, "disagree": 0}, "on_each_pair's_order": {"agree": 1, "disagree": 0}}, "DD-r²SCAN against HSE06": {"on_each_member's_sign": {"agree": 2, "disagree": 0}, "on_each_pair's_order": {"agree": 1, "disagree": 0}, "mean_difference": -0.45, "mean_absolute_difference_as_percent_of_the_mean_size": 6.2, "mean_absolute_difference_in_changes_between_members_as_percent_of_their_mean_size": 0.7}, "r²SCAN against HSE06": {"on_each_member's_sign": {"agree": 2, "disagree": 0}, "on_each_pair's_order": {"agree": 1, "disagree": 0}, "mean_difference": -0.35, "mean_absolute_difference_as_percent_of_the_mean_size": 4.9, "mean_absolute_difference_in_changes_between_members_as_percent_of_their_mean_size": 2.1}}}]}